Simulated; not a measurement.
{"series": "Diffusion of the Ni interstitial along grain boundaries of NiSi (MnP type)", "what_changes": "the boundary", "about": "These values are gathered from the members' own records, and the series may have further members that aren't given here. A pair of members is compared in the methods that have both. The methods disagree on it if two put it in opposite orders, each by more than any stated margin, and it's otherwise too close to tell if one is within that margin. Signs are counted likewise. A percentage is null where the mean size is within the margin. Agreement between methods doesn't show that they're right.", "quantities": [{"quantity": "migration barrier in the easiest direction, in eV", "methods_and_checks": ["r²SCAN forms and saddles in the DFT code, from a learned potential's search, with the other methods as single points on those structures, scaled to their own lattices. They're at 0 K, with one defect in a small periodic cell. Each migration barrier counts from the lowest state in its own cell, so a boundary that binds the mover can have a higher one than the crystal and still carry more. A migration barrier leaves out the cost of forming the defect. Antisites weren't sought beside a guest, while one of the host's own defects stands for any small group that was found with that atom less or more. Too few measurements could be compared to pass or fail our migration barriers in conducting compounds. The mean error of r²SCAN was 1.56 eV for 3 loosely measured activation energies of guests in films of TiN (205% of their size, with all of ours too high). Such measurements disagree widely, and a film may have open gaps between its grains."], "members": [{"member": "(011) twin boundary", "r²SCAN": 1.29, "PBEsol": 1.19, "RPBE": 1.14}, {"member": "(101) twin boundary", "r²SCAN": 0.24, "PBEsol": 0.22, "RPBE": 0.19}, {"member": "(110) twin boundary", "r²SCAN": 1.28, "PBEsol": 1.31, "RPBE": 1.12}, {"member": "(111) twin boundary", "note": "For the Ni interstitial, at the boundary: its route along [1-10] passes a form with an atom on another element's site, and such routes weren't sought systematically.", "r²SCAN": 2.11, "PBEsol": 2.1, "RPBE": 1.92}], "agreement": {"margin": 0.05, "all methods": {"on_each_member's_sign": {"agree": 4, "disagree": 0}, "on_each_pair's_order": {"agree": 5, "disagree": 0, "too_close_to_tell": 1}}, "PBEsol against r²SCAN": {"on_each_member's_sign": {"agree": 4, "disagree": 0}, "on_each_pair's_order": {"agree": 5, "disagree": 0, "too_close_to_tell": 1}, "mean_difference": -0.025, "mean_absolute_difference_as_percent_of_the_mean_size": 3.3, "mean_absolute_difference_in_changes_between_members_as_percent_of_their_mean_size": 7.1}, "RPBE against r²SCAN": {"on_each_member's_sign": {"agree": 4, "disagree": 0}, "on_each_pair's_order": {"agree": 5, "disagree": 0, "too_close_to_tell": 1}, "mean_difference": -0.138, "mean_absolute_difference_as_percent_of_the_mean_size": 11.2, "mean_absolute_difference_in_changes_between_members_as_percent_of_their_mean_size": 7.7}}}, {"quantity": "segregation energy of the lowest state, in eV (negative where it's bound)", "methods_and_checks": ["r²SCAN forms and saddles in the DFT code, from a learned potential's search, with the other methods as single points on those structures, scaled to their own lattices. They're at 0 K, with one defect in a small periodic cell. Each migration barrier counts from the lowest state in its own cell, so a boundary that binds the mover can have a higher one than the crystal and still carry more. A migration barrier leaves out the cost of forming the defect. Antisites weren't sought beside a guest, while one of the host's own defects stands for any small group that was found with that atom less or more. Too few measurements could be compared to pass or fail our migration barriers in conducting compounds. The mean error of r²SCAN was 1.56 eV for 3 loosely measured activation energies of guests in films of TiN (205% of their size, with all of ours too high). Such measurements disagree widely, and a film may have open gaps between its grains."], "members": [{"member": "(011) twin boundary", "note": "For the Ni interstitial, in the perfect crystal: its route in any direction passes a form with an atom on another element's site, and such routes weren't sought systematically.", "r²SCAN": -0.21, "PBEsol": -0.16, "RPBE": -0.19}, {"member": "(101) twin boundary", "note": "For the Ni interstitial, in the perfect crystal: its route in any direction passes a form with an atom on another element's site, and such routes weren't sought systematically.", "r²SCAN": -1.58, "PBEsol": -1.53, "RPBE": -1.38}, {"member": "(110) twin boundary", "note": "For the Ni interstitial, in the perfect crystal: its route in any direction passes a form with an atom on another element's site, and such routes weren't sought systematically.", "r²SCAN": -0.12, "PBEsol": -0.11, "RPBE": -0.1}, {"member": "(111) twin boundary", "note": "For the Ni interstitial, at the boundary: its route along [1-10] passes a form with an atom on another element's site, and such routes weren't sought systematically. For the Ni interstitial, in the perfect crystal: its route in any direction passes a form with an atom on another element's site, and such routes weren't sought systematically.", "r²SCAN": -1.17, "PBEsol": -1.21, "RPBE": -1.07}], "agreement": {"margin": 0.05, "all methods": {"on_each_member's_sign": {"agree": 4, "disagree": 0}, "on_each_pair's_order": {"agree": 5, "disagree": 0, "too_close_to_tell": 1}}, "PBEsol against r²SCAN": {"on_each_member's_sign": {"agree": 4, "disagree": 0}, "on_each_pair's_order": {"agree": 5, "disagree": 0, "too_close_to_tell": 1}, "mean_difference": 0.0175, "mean_absolute_difference_as_percent_of_the_mean_size": 4.9, "mean_absolute_difference_in_changes_between_members_as_percent_of_their_mean_size": 5.8}, "RPBE against r²SCAN": {"on_each_member's_sign": {"agree": 4, "disagree": 0}, "on_each_pair's_order": {"agree": 6, "disagree": 0}, "mean_difference": 0.085, "mean_absolute_difference_as_percent_of_the_mean_size": 11.0, "mean_absolute_difference_in_changes_between_members_as_percent_of_their_mean_size": 11.6}}}, {"quantity": "migration barrier in the easiest direction less the perfect crystal's, in eV", "methods_and_checks": ["r²SCAN forms and saddles in the DFT code, from a learned potential's search, with the other methods as single points on those structures, scaled to their own lattices. They're at 0 K, with one defect in a small periodic cell. Each migration barrier counts from the lowest state in its own cell, so a boundary that binds the mover can have a higher one than the crystal and still carry more. A migration barrier leaves out the cost of forming the defect. Antisites weren't sought beside a guest, while one of the host's own defects stands for any small group that was found with that atom less or more. Too few measurements could be compared to pass or fail our migration barriers in conducting compounds. The mean error of r²SCAN was 1.56 eV for 3 loosely measured activation energies of guests in films of TiN (205% of their size, with all of ours too high). Such measurements disagree widely, and a film may have open gaps between its grains."], "members": [{"member": "(011) twin boundary", "note": "For the Ni interstitial, in the perfect crystal: its route in any direction passes a form with an atom on another element's site, and such routes weren't sought systematically.", "r²SCAN": -0.77, "PBEsol": -0.83, "RPBE": -0.73}, {"member": "(101) twin boundary", "note": "For the Ni interstitial, in the perfect crystal: its route in any direction passes a form with an atom on another element's site, and such routes weren't sought systematically.", "r²SCAN": -1.82, "PBEsol": -1.8, "RPBE": -1.68}, {"member": "(110) twin boundary", "note": "For the Ni interstitial, in the perfect crystal: its route in any direction passes a form with an atom on another element's site, and such routes weren't sought systematically.", "r²SCAN": -0.78, "PBEsol": -0.71, "RPBE": -0.75}, {"member": "(111) twin boundary", "note": "For the Ni interstitial, at the boundary: its route along [1-10] passes a form with an atom on another element's site, and such routes weren't sought systematically. For the Ni interstitial, in the perfect crystal: its route in any direction passes a form with an atom on another element's site, and such routes weren't sought systematically.", "r²SCAN": 0.05, "PBEsol": 0.08, "RPBE": 0.05}], "agreement": {"margin": 0.05, "all methods": {"on_each_member's_sign": {"agree": 3, "disagree": 0, "too_close_to_tell": 1}, "on_each_pair's_order": {"agree": 5, "disagree": 0, "too_close_to_tell": 1}}, "PBEsol against r²SCAN": {"on_each_member's_sign": {"agree": 3, "disagree": 0, "too_close_to_tell": 1}, "on_each_pair's_order": {"agree": 5, "disagree": 0, "too_close_to_tell": 1}, "mean_difference": 0.015, "mean_absolute_difference_as_percent_of_the_mean_size": 5.3, "mean_absolute_difference_in_changes_between_members_as_percent_of_their_mean_size": 7.1}, "RPBE against r²SCAN": {"on_each_member's_sign": {"agree": 3, "disagree": 0, "too_close_to_tell": 1}, "on_each_pair's_order": {"agree": 5, "disagree": 0, "too_close_to_tell": 1}, "mean_difference": 0.0525, "mean_absolute_difference_as_percent_of_the_mean_size": 6.1, "mean_absolute_difference_in_changes_between_members_as_percent_of_their_mean_size": 7.7}}}, {"quantity": "activation energy of that mover's dilute flux in the easiest direction less the perfect crystal's, in eV (with the segregation energy counted)", "methods_and_checks": ["r²SCAN forms and saddles in the DFT code, from a learned potential's search, with the other methods as single points on those structures, scaled to their own lattices. They're at 0 K, with one defect in a small periodic cell. Each migration barrier counts from the lowest state in its own cell, so a boundary that binds the mover can have a higher one than the crystal and still carry more. A migration barrier leaves out the cost of forming the defect. Antisites weren't sought beside a guest, while one of the host's own defects stands for any small group that was found with that atom less or more. Too few measurements could be compared to pass or fail our migration barriers in conducting compounds. The mean error of r²SCAN was 1.56 eV for 3 loosely measured activation energies of guests in films of TiN (205% of their size, with all of ours too high). Such measurements disagree widely, and a film may have open gaps between its grains."], "members": [{"member": "(011) twin boundary", "note": "For the Ni interstitial, in the perfect crystal: its route in any direction passes a form with an atom on another element's site, and such routes weren't sought systematically.", "r²SCAN": -0.98, "PBEsol": -0.98, "RPBE": -0.92}, {"member": "(101) twin boundary", "note": "For the Ni interstitial, in the perfect crystal: its route in any direction passes a form with an atom on another element's site, and such routes weren't sought systematically.", "r²SCAN": -3.4, "PBEsol": -3.33, "RPBE": -3.06}, {"member": "(110) twin boundary", "note": "For the Ni interstitial, in the perfect crystal: its route in any direction passes a form with an atom on another element's site, and such routes weren't sought systematically.", "r²SCAN": -0.9, "PBEsol": -0.83, "RPBE": -0.85}, {"member": "(111) twin boundary", "note": "For the Ni interstitial, at the boundary: its route along [1-10] passes a form with an atom on another element's site, and such routes weren't sought systematically. For the Ni interstitial, in the perfect crystal: its route in any direction passes a form with an atom on another element's site, and such routes weren't sought systematically.", "r²SCAN": -1.12, "PBEsol": -1.13, "RPBE": -1.02}], "agreement": {"margin": 0.05, "all methods": {"on_each_member's_sign": {"agree": 4, "disagree": 0}, "on_each_pair's_order": {"agree": 6, "disagree": 0}}, "PBEsol against r²SCAN": {"on_each_member's_sign": {"agree": 4, "disagree": 0}, "on_each_pair's_order": {"agree": 6, "disagree": 0}, "mean_difference": 0.0325, "mean_absolute_difference_as_percent_of_the_mean_size": 2.3, "mean_absolute_difference_in_changes_between_members_as_percent_of_their_mean_size": 4.1}, "RPBE against r²SCAN": {"on_each_member's_sign": {"agree": 4, "disagree": 0}, "on_each_pair's_order": {"agree": 6, "disagree": 0}, "mean_difference": 0.137, "mean_absolute_difference_as_percent_of_the_mean_size": 8.6, "mean_absolute_difference_in_changes_between_members_as_percent_of_their_mean_size": 11.9}}}]}